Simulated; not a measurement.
{"formula": "CrTiSe3", "space_group": "P2_1/m", "property": "magnetocrystalline anisotropy and orbital moments", "method": {"name": "r²SCAN with spin–orbit coupling, in the projected form, by second variation, summed by tetrahedra", "program": "dft", "known_error": "On 20 ferromagnetic metals in our tests, given their measured structures and orders, it had the measured easy direction for 16 and the anisotropy constant within a factor of two for 10, but another order can reverse its sign. r²SCAN has no unique form for spins that can tilt. On 60 random magnets with small cells, in the DFT code but with smearing, older PAW data and coarser k-meshes, the spin–orbit part in its multicollinear form, which we trust less, differed from the projected form's by a median of 21%, and had the other sign for 6. In the projected form, second variation came within 10% of self-consistent runs for 56 of the 58 of those that had both."}, "notes": ["These values belong to the calculated collinear order, which may well not be the real one, and another order would have others.", "The anisotropy field is 2K/M, the magnetic hardness is √(K/μ₀M²), and the bound on the energy product is for a coercivity as large as that field.", "The anisotropy is for 0 K, and includes the dipolar energy. We haven't tested the orbital moments against measurements.", "An element's sites are numbered as they come in the structure.", "The remaining notes are on the crystal's structure and ground state.", "r²SCAN can give a metal moments that are too large, or that the real one lacks, and can choose the wrong order."], "caution": "The crystal's structure or ground state is in some doubt; see the notes after the results.", "values": {"anisotropy_constant_MJ_per_m3": 0.18, "anisotropy_energy_meV_per_magnetic_atom": 0.057, "easy_axis": "[0.63 0 1]", "hard_axis": "[1 0 −0.17]", "direction_is_clear_of_the_k_point_error": true, "anisotropy_field_T": 0.99, "magnetic_hardness_parameter": 1.05, "bound_on_the_energy_product_kJ_per_m3": 40, "spin_magnetisation_T": 0.45, "orbital_moments_μB": {"spins along [0.63 0 1]": {"Ti": -0.028, "Se1": 0.004, "Se2": 0.004, "Se3": 0.008}, "spins along b": {"Ti": -0.015, "Se1": 0.005, "Se2": 0.003, "Se3": 0.006}}}, "structure": {"cell": {"a": 6.501, "b": 3.639, "c": 9.076, "beta": 104.04}, "sites": [["Cr", "2e", 0.23, 0.25, 0.4864], ["Ti", "2e", 0.373, 0.25, 0.854], ["Se", "2e", 0.5344, 0.25, 0.3424], ["Se", "2e", 0.7529, 0.25, 0.9973], ["Se", "2e", 0.9861, 0.25, 0.6646]], "relaxed_in": "r²SCAN", "starting_structure": "a guess, made by putting other elements into another crystal's structure, and relaxing or resizing it with learned potentials"}, "ground_state": {"method": "r²SCAN", "program": "dft", "energy_above_hull_meV_per_atom": 3, "magnetic_order": "ferromagnetic"}, "notes_on_the_results": {"notes": ["Spin–orbit coupling is added to the collinear state by second variation. In r²SCAN the spin moments within atomic spheres are Cr 3.05, Ti 0.69, Se1 −0.08, Se2 −0.05, Se3 −0.13 μB. The magnetic atoms are taken to be those of Cr and Ti.", "The easiest direction is [0.63 0 1]. Spins along b cost 0.057 meV per magnetic atom more, and along [1 0 −0.17], the hardest, 0.102. The barrier between the first two is K = 0.176 MJ/m³, to within about 0.018 from the k-points and how they are summed.", "In meV per magnetic atom, the energy along b less that along [0.63 0 1] is made of +0.066 from spin–orbit coupling in second variation with smearing, +0.012 from removing the smearing and −0.020 from the dipolar fields between the atoms (without a sample's shape). Half the change in each element's spin–orbit energy is Cr −0.003, Ti +0.016, Se +0.050. That splits what two elements cause together equally between them, and would add up to the first part if second order were exact.", "Orbital moments are means over a site's atoms, projected on orthogonalised (Löwdin) atomic orbitals, in second variation, and positive where parallel to the atom's spin.", "The dipolar part is summed over the spin density of the run without spin–orbit coupling. It leaves out each atom's field on itself, taking an atom to be all the points that lie nearest to it.", "In its projected form, r²SCAN sees the spin density only along the direction that is being tested, so a tilt of the spins away from that direction has no exchange field.", "The finest k-mesh has 1,440 points. The directions' energies are summed on it by tetrahedra, which have no smearing but converge more slowly with the k-mesh. The density, the spin and orbital moments and the elements' shares have a Gaussian smearing of 0.1 eV. The PAW data and the cutoff, of 528 eV, are the defaults of the DFT code.", "The remaining notes are on the crystal's structure and ground state.", "The ground state's bands, in r²SCAN, touch or overlap only slightly, and that functional can close a real gap."]}, "run_times": {"this_property": ["r²SCAN single point (10 atoms, 180 k-points, spin-polarised): 44 s on 8 vCPUs (Intel Xeon).", "NumPy and SciPy, dipolar sum over the spin density: 9 s on 8 vCPUs (Intel Xeon).", "r²SCAN single point with force-theorem magnetic anisotropy, continued from the converged state (10 atoms, 180 k-points, 1,440-point k-mesh for the non-self-consistent bands, spin-polarised): 9.1 min on 8 vCPUs (Intel Xeon).", "Together these used 79 vCPU-minutes."]}}